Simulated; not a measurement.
{"reaction": "MoO2(acac)2 + SiH2Cl2 → MoO2(SiHCl2)(acac) + Hacac", "what": "Silylation in the gas: the SiHCl2 of SiH2Cl2 takes the place of acac on Mo, and that leaves with its H.", "abbreviations": {"Hacac": "acetylacetone (enol), C5H8O2", "acac": "acetylacetonate, C5H7O2"}, "about": "One reaction of two uncharged molecules in the gas. The first is a precursor for atomic layer or chemical vapour deposition, a fragment of one or the product of its earlier exchanges, and the other a co-reactant, etchant, by-product or radical that it may meet. Such reactions run where doses overlap, and are only analogues of those on a surface. The reaction was listed by rule, so the same pair may react faster in another way, and its molecules may never have been made. Each is taken as a monomer, though some, such as BH3 and many of Al's, dimerise. Formulas show which atoms are joined, and no multiple bonds.", "method": {"program": "PySCF 2.15.1, in Gaussian basis sets with density fitting. Elements beyond Kr have scalar-relativistic core potentials, and lighter ones no relativity.", "search": "The learned potential OrbMol-v2 searched each molecule's shapes, conformers and spins. It sought the path from random guesses with the bonds half made, and by drawing the free molecules together, and followed each saddle down on both sides. Isomers of one complex are taken to interconvert freely.", "structures": "The lowest few forms of each molecule and the lowest path's saddles were relaxed in ωB97X-D3(BJ), in def2-TZVP with def2-SVP on C and H. So were that path's intermediates, and the reactants' complex and the deepest one where the potential binds them by over 34 kJ/mol, in one whole spin. That functional also gave the harmonic vibrations (by finite differences), the dipoles, the Mayer bond orders and the Hirshfeld charges, whose free atoms are spherical, spin-restricted Hartree–Fock ones.", "energies": "Single points on those structures in def2-TZVPD, with no counterpoise correction. ωB97M-V is the main method, and each molecule has the spin that is lowest in it. Open shells are unrestricted, and so is a singlet saddle, pair's complex or molecule with a partly filled d shell, where ωB97X-D3(BJ) finds that lower. Those states were tested for stability only in that functional, from which the others start. The d⁰ molecules of Cr, Ru and Os were tested too, unless a doubt says otherwise, but are taken as open shells only where all four functionals prefer that by 8 kJ/mol or more, since exact exchange favours it. Other singlet molecules are restricted and untested. r²SCAN has no exact exchange, and usually puts barriers too low. Spin–orbit coupling is left out, but for the levels of free O, OH and halogen atoms, which are from separate first-order PBE0 runs in our DFT code.", "thermal_terms": "Ideal gases at 1 bar, of rigid rotors with unscaled harmonic vibrations, each in one conformer. The entropy of modes under about 100 cm⁻¹ is damped by Grimme's formula. All the methods share these terms.", "rates": "Transition-state theory from the free reactants over each saddle, with Eckart's tunnelling. That is in series with their meeting, as hard spheres 5 Å across, and with the products' parting, by detailed balance with such a meeting (or for a single product, with its falling apart at kT/h). They're forward rates, in the limit of high pressure, with any complex in a steady state. An error of 10 kJ/mol changes one eightfold at 300 °C. The shared entropies' error can be tenfold too, and isn't in the spread."}, "known_errors": ["Against measurements on small molecules, ωB97M-V missed three of our five marks. Its reaction enthalpies are off by 7 kJ/mol on average (8%) in 27 cases with no transition metal, which passed, and by 20 (24%) in 14 with one, which missed. Its 16 rates of abstraction are off threefold on average, which passed. Its 12 other rates are off twentyfold, and their changes between like cases by 106%, which missed. The worst are its only two of transition metals: Ti(NMe2)4 with NH3 is ten million times too slow, for no known reason, and Fe(CO)4 with H2, which changes spin, 20,000 times too fast. Its 20 activation energies are off by 7 kJ/mol (42%), which missed. In that order CCSD(T), which lacks that Ti case, is off by 6%, 16%, elevenfold, eightfold and 21%. Four more cases have no calculated rate. Nearly all the rates are of silanes and germanes, and none is of Mo, W, Ru, Rh or Ir, nor of an exchange between centres, a silylation, an addition to an oxo or a transfer of O.", "In 47 random cases with a rate, most of them small, a separate search from other random starts gave one over ten times higher in 1 (2%), by 300,000 times, and over ten times lower in 2.", "DFT refines only the potential's lowest saddle for a stage, unless that fails. "], "molecules": {"MoO2(acac)2": {"spin": "singlet", "reacting_bonds": ["Mo–O 2.00 Å, order 0.58; summed over that group's 2 donor atoms, 0.95"], "charges_e": ["Mo +0.93"], "dipole_D": 7.13, "symmetry_number": 2}, "SiH2Cl2": {"spin": "singlet", "reacting_bonds": ["H–Si 1.47 Å, order 0.94"], "dipole_D": 1.23, "symmetry_number": 2}, "MoO2(SiHCl2)(acac)": {"spin": "singlet", "reacting_bonds": ["Mo–Si 2.53 Å, order 0.89"], "charges_e": ["Mo +0.81"], "dipole_D": 7.55, "symmetry_number": 1}, "Hacac": {"spin": "singlet", "reacting_bonds": ["H–O 1.01 Å, order 0.86"], "dipole_D": 3.23, "symmetry_number": 1}}, "reaction_enthalpy_at_298_K_kJ_mol": {"ωB97M-V": 82.9, "PW6B95-D3(BJ)": 79.8, "PBE0-D3(BJ)": 67.8, "r²SCAN-D4": 97.4, "range": "29.6 kJ/mol, 36% of their mean size", "signs": "agree"}, "of_which_zero_point_kJ_mol": 5.4, "reaction_entropy_at_298_K_J_mol_K": 30.0, "ωB97M-V_reaction_free_energy_at_1_bar_kJ_mol": {"100 °C": 72.0, "200 °C": 69.4, "300 °C": 66.9, "400 °C": 64.5}, "paths": [{"whole_spin": "singlet", "tries": 184, "path": "The lowest found. A lower one may exist.", "stages": [{"saddle_between": "the reactants' complex and the products' complex, by descents in DFT", "imaginary_mode_cm-1": "126i", "enthalpy_over_the_free_reactants_at_298_K_kJ_mol": {"ωB97M-V": 191.8, "PW6B95-D3(BJ)": 177.2, "PBE0-D3(BJ)": 171.6, "r²SCAN-D4": 185.3, "range": "20.2 kJ/mol, 11% of their mean size", "signs": "agree"}, "of_which_zero_point_kJ_mol": 5.1, "entropy_at_298_K_J_mol_K": -179.7, "parting": ["Mo–O 2.05 Å, order 0.45", "H–Si 2.29 Å, order 0.25"], "forming": ["Mo–Si 3.45 Å, order 0.18", "H–O 1.02 Å, order 0.78"], "other_bonds_between_the_two": ["Mo–Cl 3.02 Å, order 0.30"], "charge_on_the_first_reactants_atoms_e": 0.36, "structure_Å": "Mo 0.00 0.00 0.00; C 0.44 0.27 3.47; H -0.62 0.49 3.25; H 0.59 0.23 4.56; H 1.04 1.07 3.03; C 0.79 -1.03 2.82; O 0.71 -1.14 1.55; C 1.24 -2.13 3.58; H 1.39 -1.98 4.65; C 1.58 -3.37 3.05; C 2.24 -4.41 3.91; H 3.19 -4.70 3.43; H 1.61 -5.31 3.94; H 2.43 -4.05 4.93; O 1.38 -3.79 1.84; C -2.94 2.16 -2.34; H -2.31 3.06 -2.46; H -2.81 1.55 -3.25; H -4.00 2.46 -2.25; C -2.47 1.37 -1.16; O -1.21 1.11 -1.17; C -3.35 0.96 -0.16; H -4.40 1.22 -0.26; C -2.95 0.21 0.95; C -3.94 -0.25 1.97; H -4.05 -1.34 1.85; H -3.55 -0.08 2.98; H -4.92 0.23 1.85; O -1.74 -0.15 1.16; O 0.79 1.35 0.56; O 0.98 -0.63 -1.18; Cl -1.91 -1.81 -1.49; Si -1.05 -3.29 -0.15; H -1.26 -4.47 -1.05; H 0.77 -3.22 1.24; Cl -2.70 -3.63 1.19"}], "lowest_complexes_found": [{"what": "the reactants' complex", "enthalpy_over_the_free_reactants_at_298_K_kJ_mol": {"ωB97M-V": -28.4, "PW6B95-D3(BJ)": -29.0, "PBE0-D3(BJ)": -27.7, "r²SCAN-D4": -26.1, "range": "2.9 kJ/mol, 10% of their mean size", "signs": "agree"}, "entropy_at_298_K_J_mol_K": -162.2, "parting": ["Mo–O 1.99 Å, order 0.61; summed over that group's 2 donor atoms, 0.98", "H–Si 1.47 Å, order 0.94"], "forming": ["Mo–Si 4.12 Å, order 0.00", "H–O 2.74 Å, order 0.00"], "charge_on_the_first_reactants_atoms_e": 0.07}]}], "rates": {"°C": [100, 200, 300, 400], "log10_rate_constant_cm3_per_molecule_and_s": {"ωB97M-V": [-42.7, -37.0, -33.2, -30.5], "PW6B95-D3(BJ)": [-40.7, -35.3, -31.8, -29.4], "PBE0-D3(BJ)": [-39.9, -34.7, -31.3, -28.9], "r²SCAN-D4": [-41.8, -36.2, -32.6, -30.0], "range": [2.8, 2.3, 1.9, 1.6]}, "ωB97M-V_log10_chance_per_collision": [-33.1, -27.4, -23.7, -21.0], "ωB97M-V_limited_at_300_°C_by": "a saddle", "ωB97M-V_tunnelling_factor_at_the_highest_saddle": [1.0, 1.0, 1.0, 1.0]}, "doubts": ["Some of these results are doubtful; see the notes after them."], "notes_on_the_results": {"doubts": ["In ωB97X-D3(BJ) MoO2(SiHCl2)(acac) has a singlet form at least 73 kJ/mol lower, in which a new Si–O bond has formed, so it may not last."]}, "run_times": ["search over shapes, conformers and spins, with the learned potential OrbMol-v2 (31 atoms): 189 s on 16 vCPUs (AMD EPYC).", "ωB97X-D3(BJ) relaxations and vibrations, and single points in four functionals, in PySCF (31 atoms): 3,719 s on 32 vCPUs (AMD EPYC).", "search over shapes, conformers and spins, with the learned potential OrbMol-v2, 3 runs (5 to 21 atoms): 13 to 93 s each on 4 vCPUs (AMD EPYC, Intel Xeon).", "ωB97X-D3(BJ) relaxations and vibrations, and single points in four functionals, in PySCF (5 atoms): 66 s on 4 vCPUs (AMD EPYC).", "ωB97X-D3(BJ) relaxations and vibrations, and single points in four functionals, in PySCF (21 atoms): 4,741 s on 16 vCPUs (AMD EPYC).", "ωB97X-D3(BJ) relaxations and vibrations, and single points in four functionals, in PySCF (15 atoms): 399 s on 8 vCPUs (AMD EPYC).", "search for a reaction's path, with the learned potential OrbMol-v2, 2 runs (36 atoms): 2,772 to 3,759 s each on 16 vCPUs (AMD EPYC).", "ωB97X-D3(BJ) saddle search and vibrations, and single points in four functionals, in PySCF (36 atoms): 28,191 s on 32 vCPUs (AMD EPYC).", "ωB97X-D3(BJ) relaxation of a complex, its vibrations, and single points in four functionals, in PySCF (36 atoms): 24,737 s on 32 vCPUs (Intel Xeon)."]}